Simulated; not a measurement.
{"formula": "K3Cm(AsO4)2", "space_group": "P2_1/m", "property": "altermagnetism and spin splitting", "method": {"name": "r²SCAN", "program": "dft", "known_error": "Its classing of a given order agreed with a second analysis for all 137 antiferromagnets in our tests, so it is as sure as the calculated order and structure."}, "notes": ["These values belong to the calculated collinear order, which may well not be the real one, and another order would have others.", "In the calculated order, spins are opposed in all of the Cm–Cm pairs at 5.10 Å and in none at 5.88 Å. The real crystal's pattern can be another.", "The values leave out spin–orbit coupling.", "The remaining notes are on the crystal's structure and ground state.", "Nearly all the compounds of Cm from which the hull is built are copies of like elements' compounds, so a missing competing phase is likelier than usual.", "The gap in r²SCAN is typically 20 to 30% too narrow, by our tests.", "With spin–orbit coupling a gap in r²SCAN is usually too narrow, so it needn't be nearer the real one than the gap without.", "r²SCAN can choose the wrong magnetic order, or give one to a crystal that really has none."], "caution": "The crystal's structure or ground state is in some doubt; see the notes after the results.", "structure": {"cell": {"a": 7.557, "b": 5.883, "c": 9.827, "beta": 91.18}, "sites": [["K", "2e", 0.0069, 0.25, 0.1931], ["K", "2e", 0.3055, 0.25, 0.9166], ["K", "2e", 0.8647, 0.25, 0.5895], ["Cm", "2e", 0.5082, 0.25, 0.2882], ["As", "2e", 0.3106, 0.25, 0.5735], ["As", "2e", 0.7402, 0.25, 0.9139], ["O", "2e", 0.2085, 0.25, 0.4183], ["O", "2e", 0.5286, 0.25, 0.5395], ["O", "2e", 0.6795, 0.25, 0.0788], ["O", "2e", 0.9595, 0.25, 0.8974], ["O", "4f", 0.2537, 0.0169, 0.6639], ["O", "4f", 0.3466, 0.5157, 0.1629]], "relaxed_in": "r²SCAN", "starting_structure": "a guess, made by putting other elements into another crystal's structure, with its cell estimated from like compounds, by learned potentials and a fit to DFT's volumes"}, "values": {"is_altermagnet": false, "largest_spin_moment_within_a_sphere_μB": 6.4}, "ground_state": {"method": "r²SCAN", "program": "dft", "energy_above_hull_meV_per_atom": 0, "magnetic_order": "antiferromagnetic", "kind_of_order_is_decided_in_this_method": false}, "notes_on_the_results": {"notes": ["It isn't an altermagnet, since an inversion takes one spin's atoms to the other's, which makes the two spins' bands the same at every k-point. None of the orders that were searched is one.", "The remaining notes are on the crystal's structure and ground state.", "The magnetic order is undecided, since the lowest states are too close to rank with confidence.", "The gap depends on the order: in r²SCAN and on the same k-points, another state, with a net moment of 7.0 μB per formula unit, has a gap that is 0.11 eV narrower."]}}